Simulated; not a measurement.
{"material": "Fm-3m Mg₂Si(110) on I4₁/amd YPO₄(100)", "family": "junctions of semiconductors and insulators", "design": {"substrate": "YPO4", "film": "Mg2Si", "fit": 1}, "method": "One abrupt interface between two stoichiometric slabs in vacuum, at 0 K, with the film strained to the substrate. Indices are on the axes of each space group's standard setting. Each crystal was relaxed beforehand in r²SCAN+rVV10 in VASP. The learned potential PET-MAD ranked its faces and endings, and with D3 chose the arrangement, and but for magnetic metals and some other magnets set the film's thinning and inner displacements and each slab's far face, which DFT holds as they are. r²SCAN+rVV10 in our DFT code (PAW, 480 eV, dipole correction) relaxed up to 6 Å on each side of the interface, and the same atoms of each slab alone, for up to three pairs of endings. The values are those of the pair with the highest work of separation less the cost of its two cuts, which is the potential's less what the bare slabs gain in DFT. Band edges are those of the unstrained bulk crystals in HSE06, plus any spin–orbit shift from r²SCAN in VASP, lined up by the atoms' potentials in each slab's middle, and followed to the interface along any field there.", "check_against_measurements": {"summary": "The valence offsets were compared with published measurements on 103 pairs, whatever face was measured, and the conduction offsets on 40, many of them derived from measured gaps. They were 0.91 and 0.93 eV off (root mean square). Half of the valence offsets were within 0.38 eV, but 19 missed by over 1 eV, and the worst by 3.9 eV. Sorted afterwards, those with a face that is said to be made neutral by a partly filled plane, or with a warning of a field, did no better than predicting no change, and those with a gap of over 6 eV were about 1.2 eV off. The work and the dipole are unchecked. About a fifth of the library was added after this comparison: most of its magnets, ordered alloys and semimetals, every crystal of over 24 atoms, and those with Pr, Nd or a noble gas.", "properties": {"valence offset": {"bar": "missed, with a mean error in a change of 0.92 eV, against a bar of 0.35 and 1.76 for predicting no change", "least_change_taken_as_resolved": "0.95 eV"}, "conduction offset": {"bar": "missed, with a mean error in a change of 0.70 eV, against a bar of 0.35 and 1.42 for predicting no change", "least_change_taken_as_resolved": "0.95 eV"}}}, "known_limit": "Our DFT code often warns that a k-mesh, which is shifted off Γ, lacks the crystal's symmetry. For 107 bulk crystals with that warning, the HSE06 gaps were within 0.1 eV of VASP's. Its effect on the slabs is untested.", "warnings": ["Nothing tests how far the two crystals would react in time, or whether this interface could be grown. Other faces, endings or oxygen contents can give very different values."], "substrate": {"formula": "YPO4", "space_group": "I4_1/amd", "lattice_lengths_A": [6.861, 6.861, 6.022], "face": "(100)", "cells_in_the_ending": 1, "outer_planes_before_relaxing": "O₂, Y₂P₂O₄ at 1.2 Å, O₂ at 2.4 Å", "on_the_relaxed_bare_face": "each element's outermost atom lies at a depth of 0.0 Å for O, 1.1 Å for P and 1.2 Å for Y", "hse06_gap_eV": 7.87, "r2scan_rvv10_gap_without_spin_orbit_coupling_eV": 6.61, "spin_orbit_coupling_included": true, "bare_ionisation_energy_eV": 8.81, "bare_electron_affinity_eV": 0.94}, "film": {"formula": "Mg2Si", "space_group": "Fm-3m", "lattice_lengths_A": [6.322, 6.322, 6.322], "face": "(110)", "cells_in_the_ending": 1, "outer_planes_before_relaxing": "Mg₂Si, Mg₂Si at 2.2 Å", "on_the_relaxed_bare_face": "each element's outermost atom lies at a depth of 0.0 Å for Si and 0.1 Å for Mg", "note": "The lattice lengths are the unstrained crystal's, and the bare levels the strained film's.", "hse06_gap_eV": 0.54, "r2scan_rvv10_gap_without_spin_orbit_coupling_eV": 0.4, "spin_orbit_coupling_included": false, "bare_ionisation_energy_eV": 4.27, "bare_electron_affinity_eV": 3.73}, "fit": "3 cells of Mg₂Si(110) on 2 of YPO₄(100), with [001] along [001], in 82.6 Å² and 234 atoms; the film is strained by +2.3% and −4.7% in the plane and +0.7% along its normal", "values": {"valence_offset_eV": 4.76, "conduction_offset_eV": -2.57, "work_of_separation_J_per_m2": 1.07, "shortest_distance_across_A": 2.06, "interface_dipole_eV": 0.22, "alignment": "straddling (type I), with the lower conduction edge in Mg₂Si and the higher valence edge in Mg₂Si"}, "standard_errors": {}, "definitions": {"valence_offset_eV": "The film's valence edge less the substrate's.", "conduction_offset_eV": "The film's conduction edge less the substrate's.", "work_of_separation_J_per_m2": "The energy to part the interface into two relaxed slabs, with the film still strained.", "shortest_distance_across_A": "The shortest distance between an atom of the substrate and one of the film.", "interface_dipole_eV": "How far joining raises the film's levels against the substrate's, from where a common vacuum level puts them."}, "search": ["the learned potential PET-MAD, with D3's dispersion, relaxed 32 placings, and has a work of separation of 1.30 J/m² for this one", "YPO₄ ends, before relaxing and in one cell of its face, in O₂, Y₂P₂O₄ at 1.2 Å, O₂ at 2.4 Å", "Mg₂Si ends, before relaxing and in one cell of its face, in Mg₂Si, Mg₂Si at 2.2 Å"], "other_endings": [], "bonding": "shortest distance across 2.06 Å (Mg–O, the film's atom first); contacts within 1.17 times their covalent radii and 0.7 Å of both atoms' shortest: Mg–O 4.8 per nm² at 2.06–2.16 Å, Si–Y 3.6 per nm² at 3.06–3.22 Å", "structure": {"cell_A": [[6.022, 0.0, 0.0], [0.0, 13.722, 0.0], [0.0, 0.0, 56.0]], "symbols": "O O Y Y P P O O O O O O O O Y Y P P O O O O O O O O Y Y P P O O O O O O O O Y Y P P O O O O O O O O Y Y P P O O O O O O O O Y Y P P O O O O O O O O Y Y P P O O O O O O O O Y Y P P O O O O O O O O Y Y P P O O O O O O O O Y Y P P O O O O O O O O Y Y P P O O O O O O O O Y Y P P O O O O O O Mg Mg Si Mg Mg Si Mg Mg Si Mg Mg Si Mg Mg Si Mg Mg Si Mg Mg Si Mg Mg Si Mg Mg Si Mg Mg Si Mg Mg Si Mg Mg Si Mg Mg Si Mg Mg Si Mg Mg Si Mg Mg Si Mg Mg Si Mg Mg Si Mg Mg Si Mg Mg Si Mg Mg Si Mg Mg Si Mg Mg Si Mg Mg Si Mg Mg Si Mg Mg Si Mg Mg Si Mg Mg Si Mg Mg Si Mg Mg Si", "substrate_atoms": 144, "positions_from_the_learned_potential_A": [[5.03, 3.43, 7.25], [5.51, 13.72, 7.25], [1.41, 13.72, 8.49], [3.1, 3.43, 8.5], [0.02, 3.43, 8.37], [4.5, 13.72, 8.37], [1.02, 2.24, 8.36], [3.49, 1.19, 8.36], [1.02, 4.62, 8.36], [3.49, 5.67, 8.36], [5.39, 13.72, 9.66], [5.15, 3.43, 9.66], [2.03, 13.72, 10.68], [2.48, 3.43, 10.68], [4.53, 3.43, 11.88], [6.0, 0.0, 11.88], [3.0, 13.72, 11.88], [1.51, 3.43, 11.88], [3.96, 5.66, 11.88], [0.56, 4.64, 11.88], [3.96, 1.21, 11.88], [0.56, 2.23, 11.88], [2.46, 3.43, 13.09], [2.05, 0.0, 13.09], [5.07, 3.43, 14.11], [5.47, 0.0, 14.11], [1.51, 6.86, 15.32], [3.01, 3.43, 15.32], [0.0, 3.43, 15.32], [4.52, 0.0, 15.32], [0.96, 2.23, 15.32], [3.56, 1.2, 15.32], [0.96, 4.63, 15.32], [3.56, 5.66, 15.32], [5.47, 0.0, 16.52], [5.07, 3.43, 16.52], [2.05, 0.0, 17.54], [2.46, 3.43, 17.54], [4.52, 3.43, 18.75], [0.0, 0.0, 18.75], [3.01, 0.0, 18.75], [1.51, 3.43, 18.75], [3.97, 5.66, 18.75], [0.55, 4.63, 18.75], [3.97, 1.2, 18.75], [0.55, 2.23, 18.75], [2.46, 3.43, 19.95], [2.05, 0.0, 19.95], [5.07, 3.43, 20.97], [5.47, 0.0, 20.97], [1.51, 6.85, 22.13], [3.01, 3.42, 22.15], [6.02, 3.44, 22.18], [4.52, 13.71, 22.18], [0.95, 2.23, 22.2], [3.56, 1.2, 22.2], [0.96, 4.64, 22.19], [3.56, 5.66, 22.21], [5.48, 13.7, 23.38], [5.06, 3.46, 23.39], [2.04, 13.68, 24.38], [2.49, 3.38, 24.41], [4.51, 3.46, 25.6], [0.02, 0.01, 25.61], [3.04, 13.71, 25.53], [1.51, 3.37, 25.6], [3.97, 5.66, 25.51], [0.62, 4.62, 25.57], [4.01, 1.19, 25.51], [0.48, 2.22, 25.56], [2.43, 3.18, 26.82], [2.15, 0.1, 26.78], [5.03, 10.29, 7.25], [5.51, 6.86, 7.25], [1.41, 6.86, 8.49], [3.1, 10.29, 8.5], [0.02, 10.29, 8.37], [4.5, 6.86, 8.37], [1.02, 9.11, 8.36], [3.49, 8.05, 8.36], [1.02, 11.48, 8.36], [3.49, 12.54, 8.36], [5.39, 6.86, 9.66], [5.15, 10.29, 9.66], [2.03, 6.86, 10.68], [2.48, 10.29, 10.68], [4.53, 10.29, 11.88], [6.0, 6.86, 11.88], [3.0, 6.86, 11.88], [1.51, 10.29, 11.88], [3.96, 12.52, 11.88], [0.56, 11.5, 11.88], [3.96, 8.07, 11.88], [0.56, 9.09, 11.88], [2.46, 10.29, 13.09], [2.05, 6.86, 13.09], [5.07, 10.29, 14.11], [5.47, 6.86, 14.11], [1.51, 13.72, 15.32], [3.01, 10.29, 15.32], [0.0, 10.29, 15.32], [4.52, 6.86, 15.32], [0.96, 9.09, 15.32], [3.56, 8.06, 15.32], [0.96, 11.5, 15.32], [3.56, 12.52, 15.32], [5.47, 6.86, 16.52], [5.07, 10.29, 16.52], [2.05, 6.86, 17.54], [2.46, 10.29, 17.54], [4.52, 10.29, 18.75], [0.0, 6.86, 18.75], [3.01, 6.86, 18.75], [1.51, 10.29, 18.75], [3.97, 12.52, 18.75], [0.55, 11.5, 18.75], [3.97, 8.06, 18.75], [0.55, 9.09, 18.75], [2.46, 10.29, 19.95], [2.05, 6.86, 19.95], [5.07, 10.29, 20.97], [5.47, 6.86, 20.97], [1.5, 0.01, 22.13], [3.01, 10.3, 22.14], [0.0, 10.29, 22.17], [4.52, 6.86, 22.18], [0.96, 9.08, 22.2], [3.56, 8.07, 22.21], [0.96, 11.49, 22.2], [3.56, 12.51, 22.19], [5.49, 6.87, 23.38], [5.06, 10.27, 23.39], [1.98, 6.86, 24.46], [2.49, 10.35, 24.49], [4.52, 10.25, 25.56], [6.0, 6.84, 25.56], [3.0, 6.85, 25.58], [1.49, 10.33, 25.65], [3.98, 12.49, 25.54], [0.47, 11.49, 25.64], [3.95, 8.06, 25.51], [0.6, 9.08, 25.57], [2.3, 10.51, 26.97], [2.21, 6.84, 26.93], [3.55, 9.0, 48.6], [0.73, 8.99, 48.6], [2.14, 11.28, 48.75], [0.66, 11.28, 46.47], [3.63, 11.28, 46.47], [5.16, 8.99, 46.46], [3.65, 8.99, 44.2], [0.64, 8.99, 44.2], [2.15, 11.28, 44.2], [0.64, 11.28, 41.95], [3.66, 11.28, 41.95], [5.16, 8.99, 41.95], [3.65, 8.99, 39.7], [0.64, 8.99, 39.7], [2.15, 11.28, 39.7], [0.64, 11.28, 37.45], [3.66, 11.28, 37.45], [5.16, 8.99, 37.45], [3.65, 8.99, 35.2], [0.64, 8.99, 35.2], [2.15, 11.28, 35.2], [0.63, 11.28, 32.96], [3.66, 11.28, 32.95], [5.16, 9.0, 33.0], [3.69, 8.99, 30.73], [0.64, 9.03, 30.73], [2.15, 11.26, 30.74], [0.67, 11.21, 28.41], [3.65, 11.2, 28.57], [5.18, 8.99, 28.49], [3.55, 13.57, 48.6], [0.73, 13.57, 48.6], [2.14, 2.13, 48.75], [0.66, 2.13, 46.47], [3.63, 2.13, 46.47], [5.16, 13.57, 46.46], [3.65, 13.57, 44.2], [0.64, 13.57, 44.2], [2.15, 2.13, 44.2], [0.64, 2.13, 41.95], [3.66, 2.13, 41.95], [5.16, 13.57, 41.95], [3.65, 13.57, 39.7], [0.64, 13.57, 39.7], [2.15, 2.13, 39.7], [0.64, 2.13, 37.45], [3.66, 2.13, 37.45], [5.16, 13.57, 37.45], [3.65, 13.57, 35.2], [0.64, 13.57, 35.2], [2.15, 2.13, 35.2], [0.63, 2.13, 32.9], [3.64, 2.15, 32.91], [5.15, 13.57, 32.99], [3.66, 13.57, 30.71], [0.64, 13.49, 30.71], [2.11, 2.13, 30.62], [5.91, 2.21, 29.01], [2.91, 1.54, 28.03], [5.14, 13.48, 28.52], [3.55, 4.42, 48.6], [0.73, 4.42, 48.6], [2.14, 6.7, 48.75], [0.66, 6.71, 46.47], [3.63, 6.71, 46.47], [5.16, 4.42, 46.46], [3.65, 4.42, 44.2], [0.64, 4.42, 44.2], [2.15, 6.71, 44.2], [0.64, 6.71, 41.95], [3.66, 6.71, 41.95], [5.16, 4.42, 41.95], [3.65, 4.42, 39.7], [0.64, 4.42, 39.7], [2.15, 6.71, 39.7], [0.64, 6.71, 37.45], [3.66, 6.71, 37.45], [5.16, 4.42, 37.45], [3.65, 4.42, 35.2], [0.64, 4.42, 35.2], [2.15, 6.71, 35.2], [0.64, 6.72, 32.96], [3.68, 6.69, 32.97], [5.16, 4.42, 32.97], [3.68, 4.41, 30.6], [0.66, 4.52, 30.71], [2.19, 6.75, 30.79], [0.7, 6.76, 28.66], [3.67, 6.74, 28.52], [5.2, 4.61, 28.46]], "relaxed_positions_A": [[5.03, 3.43, 7.25], [5.51, 13.72, 7.25], [1.41, 13.72, 8.49], [3.1, 3.43, 8.5], [0.02, 3.43, 8.37], [4.5, 13.72, 8.37], [1.02, 2.24, 8.36], [3.49, 1.19, 8.36], [1.02, 4.62, 8.36], [3.49, 5.67, 8.36], [5.39, 13.72, 9.66], [5.15, 3.43, 9.66], [2.03, 13.72, 10.68], [2.48, 3.43, 10.68], [4.53, 3.43, 11.88], [6.0, 0.0, 11.88], [3.0, 13.72, 11.88], [1.51, 3.43, 11.88], [3.96, 5.66, 11.88], [0.56, 4.64, 11.88], [3.96, 1.21, 11.88], [0.56, 2.23, 11.88], [2.46, 3.43, 13.09], [2.05, 0.0, 13.09], [5.07, 3.43, 14.11], [5.47, 0.0, 14.11], [1.51, 6.86, 15.32], [3.01, 3.43, 15.32], [0.0, 3.43, 15.32], [4.52, 0.0, 15.32], [0.96, 2.23, 15.32], [3.56, 1.2, 15.32], [0.96, 4.63, 15.32], [3.56, 5.66, 15.32], [5.47, 0.0, 16.52], [5.07, 3.43, 16.52], [2.05, 0.0, 17.54], [2.46, 3.43, 17.54], [4.52, 3.43, 18.75], [0.0, 0.0, 18.75], [3.01, 0.0, 18.75], [1.51, 3.43, 18.75], [3.97, 5.66, 18.75], [0.55, 4.63, 18.75], [3.97, 1.2, 18.75], [0.55, 2.23, 18.75], [2.46, 3.43, 19.95], [2.05, 0.0, 19.95], [5.07, 3.43, 20.97], [5.47, 0.0, 20.97], [1.51, 6.86, 22.17], [3.02, 3.42, 22.19], [6.02, 3.44, 22.18], [4.52, 13.71, 22.19], [0.96, 2.23, 22.19], [3.56, 1.2, 22.19], [0.97, 4.64, 22.17], [3.56, 5.66, 22.2], [5.48, 13.7, 23.38], [5.07, 3.46, 23.39], [2.03, 13.69, 24.39], [2.49, 3.38, 24.42], [4.52, 3.46, 25.65], [0.02, 0.0, 25.66], [3.04, 13.72, 25.55], [1.52, 3.36, 25.61], [3.99, 5.66, 25.48], [0.63, 4.62, 25.59], [4.02, 1.2, 25.51], [0.48, 2.22, 25.56], [2.44, 3.16, 26.83], [2.14, 0.12, 26.79], [5.03, 10.29, 7.25], [5.51, 6.86, 7.25], [1.41, 6.86, 8.49], [3.1, 10.29, 8.5], [0.02, 10.29, 8.37], [4.5, 6.86, 8.37], [1.02, 9.11, 8.36], [3.49, 8.05, 8.36], [1.02, 11.48, 8.36], [3.49, 12.54, 8.36], [5.39, 6.86, 9.66], [5.15, 10.29, 9.66], [2.03, 6.86, 10.68], [2.48, 10.29, 10.68], [4.53, 10.29, 11.88], [6.0, 6.86, 11.88], [3.0, 6.86, 11.88], [1.51, 10.29, 11.88], [3.96, 12.52, 11.88], [0.56, 11.5, 11.88], [3.96, 8.07, 11.88], [0.56, 9.09, 11.88], [2.46, 10.29, 13.09], [2.05, 6.86, 13.09], [5.07, 10.29, 14.11], [5.47, 6.86, 14.11], [1.51, 13.72, 15.32], [3.01, 10.29, 15.32], [0.0, 10.29, 15.32], [4.52, 6.86, 15.32], [0.96, 9.09, 15.32], [3.56, 8.06, 15.32], [0.96, 11.5, 15.32], [3.56, 12.52, 15.32], [5.47, 6.86, 16.52], [5.07, 10.29, 16.52], [2.05, 6.86, 17.54], [2.46, 10.29, 17.54], [4.52, 10.29, 18.75], [0.0, 6.86, 18.75], [3.01, 6.86, 18.75], [1.51, 10.29, 18.75], [3.97, 12.52, 18.75], [0.55, 11.5, 18.75], [3.97, 8.06, 18.75], [0.55, 9.09, 18.75], [2.46, 10.29, 19.95], [2.05, 6.86, 19.95], [5.07, 10.29, 20.97], [5.47, 6.86, 20.97], [1.5, 0.0, 22.17], [3.01, 10.3, 22.18], [0.0, 10.29, 22.18], [4.52, 6.86, 22.19], [0.97, 9.08, 22.18], [3.56, 8.07, 22.2], [0.96, 11.49, 22.19], [3.56, 12.51, 22.17], [5.5, 6.86, 23.38], [5.06, 10.28, 23.39], [1.99, 6.86, 24.44], [2.49, 10.34, 24.47], [4.52, 10.24, 25.61], [6.04, 6.84, 25.62], [3.03, 6.86, 25.56], [1.5, 10.32, 25.65], [3.97, 12.5, 25.55], [0.48, 11.49, 25.64], [3.98, 8.06, 25.47], [0.61, 9.08, 25.57], [2.37, 10.47, 26.92], [2.22, 6.85, 26.89], [3.51, 9.01, 48.68], [0.69, 9.0, 48.68], [2.1, 11.29, 48.83], [0.62, 11.29, 46.56], [3.59, 11.29, 46.56], [5.12, 9.01, 46.55], [3.61, 9.01, 44.28], [0.6, 9.01, 44.28], [2.11, 11.29, 44.28], [0.6, 11.29, 42.03], [3.61, 11.29, 42.03], [5.12, 9.01, 42.03], [3.61, 9.01, 39.78], [0.6, 9.01, 39.78], [2.11, 11.29, 39.78], [0.6, 11.29, 37.53], [3.61, 11.29, 37.53], [5.12, 9.01, 37.53], [3.61, 9.01, 35.28], [0.6, 9.01, 35.28], [2.11, 11.29, 35.28], [0.59, 11.29, 33.05], [3.62, 11.29, 33.05], [5.12, 9.01, 33.06], [3.65, 9.0, 30.79], [0.61, 9.03, 30.82], [2.11, 11.28, 30.79], [0.53, 11.23, 28.62], [3.54, 11.21, 28.57], [5.14, 8.99, 28.51], [3.51, 13.58, 48.68], [0.69, 13.58, 48.68], [2.1, 2.14, 48.83], [0.62, 2.15, 46.56], [3.59, 2.15, 46.56], [5.12, 13.58, 46.55], [3.61, 13.58, 44.28], [0.6, 13.58, 44.28], [2.11, 2.15, 44.28], [0.6, 2.15, 42.03], [3.61, 2.15, 42.03], [5.12, 13.58, 42.03], [3.61, 13.58, 39.78], [0.6, 13.58, 39.78], [2.11, 2.15, 39.78], [0.6, 2.15, 37.53], [3.61, 2.15, 37.53], [5.12, 13.58, 37.53], [3.61, 13.58, 35.28], [0.6, 13.58, 35.28], [2.11, 2.15, 35.28], [0.58, 2.14, 33.0], [3.59, 2.15, 33.0], [5.11, 13.58, 33.05], [3.62, 13.57, 30.78], [0.61, 13.53, 30.79], [2.07, 2.14, 30.66], [5.89, 2.21, 29.08], [2.87, 1.53, 28.11], [5.09, 13.49, 28.56], [3.51, 4.43, 48.68], [0.69, 4.43, 48.68], [2.1, 6.72, 48.83], [0.62, 6.72, 46.56], [3.59, 6.72, 46.56], [5.12, 4.43, 46.55], [3.61, 4.43, 44.28], [0.6, 4.43, 44.28], [2.11, 6.72, 44.28], [0.6, 6.72, 42.03], [3.61, 6.72, 42.03], [5.12, 4.43, 42.03], [3.61, 4.43, 39.78], [0.6, 4.43, 39.78], [2.11, 6.72, 39.78], [0.6, 6.72, 37.53], [3.61, 6.72, 37.53], [5.12, 4.43, 37.53], [3.61, 4.43, 35.28], [0.6, 4.43, 35.28], [2.11, 6.72, 35.28], [0.59, 6.73, 33.05], [3.63, 6.71, 33.05], [5.11, 4.42, 33.02], [3.63, 4.42, 30.66], [0.63, 4.52, 30.78], [2.15, 6.76, 30.84], [0.59, 6.78, 28.79], [3.57, 6.75, 28.55], [5.15, 4.61, 28.48]], "largest_force_eV_per_A": 0.052}, "run_times": ["structure search with the learned potential PET-MAD and D3 (234 atoms): 820 s on 16 vCPUs (AMD EPYC).", "r²SCAN+rVV10 potentials and edges of a bulk crystal in our DFT code, 2 runs (3 to 12 atoms): 5 to 15 s each on 16 vCPUs (AMD EPYC, Intel Xeon).", "HSE06 band edges of a bulk crystal in our DFT code, 2 runs (3 to 12 atoms): 7 to 9 s each on 16 vCPUs (AMD EPYC).", "r²SCAN+rVV10 relaxation of a slab in our DFT code, 3 runs (90 to 234 atoms): 99 to 1,509 s each on 16 vCPUs (AMD EPYC, Intel Xeon).", "r²SCAN+rVV10 single point of a slab in our DFT code, 3 runs (90 to 234 atoms): 40 to 272 s each on 16 vCPUs (AMD EPYC, Intel Xeon)."]}